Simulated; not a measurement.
{"formula": "LaHf2Sn", "space_group": "Cmcm", "property": "orbital make-up of the electronic states", "method": {"name": "r²SCAN, with Löwdin's projections of the states", "program": "our DFT code", "known_error": "In our tests on 61 crystals, our DFT code and VASP agreed within 0.05 eV on a centre and 1 point on a share nine times in ten, but another choice of orbitals often changes a share by 10 to 60% of itself, and typically moves a centre by 0.1 eV, or by 0.3 for an early metal's d and 0.7 for a metal's p."}, "notes": ["Our DFT code projects the states on free atoms' orbitals, made orthogonal by Löwdin's method, and our own script averages over energy, so counts and shares are approximate.", "A shell's centre is the mean energy of the middle 80% of its filled states, over all its element's atoms, and its marks are the means around their 10% and 90% points. Its count includes its share of the bonds, so a formally empty shell has one too.", "Energies are from the Fermi level, and states are counted down to −12 eV, or −17 for La 5d, Hf 5d, Sn 5s and Sn 5p. A shell may have gaps between its marks, so its centre is a mean and needn't be a level. Weight in a distant band can pull a mark far out, and the centre too.", "Densities of states are of both spins, and are converged to about 5%, except beside narrow peaks and in dips. Those at the Fermi level are averaged over about 0.1 eV, so beside a steep edge they take in its tail.", "The rest of the states lies in shells that aren't named, such as most elements' outer s, or in no orbital, as between the atoms. Most metals' empty p shells aren't projected on, so their neighbours' counts and shares take in part of that weight.", "The d shell of La is wide enough to take in part of the neighbours' states, so its weight in the filled states and at the Fermi level can be too high.", "The f shell of La is empty in the free atom, so its count is mixed in from other states, and its weight in the filled states and at the Fermi level depends much on the projection.", "These states are calculated without spin–orbit coupling, which would split Hf 5d and Sn 5p.", "The remaining notes are on the crystal's structure and ground state.", "r²SCAN can give a metal moments that are too large, or that the real one lacks, and can choose the wrong order."], "caution": "The crystal's structure or ground state is in some doubt; see the notes after the results.", "values": {"filled_shells": {"La 5d": {"electrons_per_atom": 2.1, "centre_eV": -1.33, "lower_mark_eV": -5.1, "upper_mark_eV": -0.2}, "La 4f": {"electrons_per_atom": 0.1, "centre_eV": -1.07, "lower_mark_eV": -3.5, "upper_mark_eV": -0.2}, "Hf 5d": {"electrons_per_atom": 2.9, "centre_eV": -1.45, "lower_mark_eV": -3.4, "upper_mark_eV": -0.4}, "Sn 5s": {"electrons_per_atom": 1.3, "centre_eV": -7.16, "lower_mark_eV": -7.8, "upper_mark_eV": -4.7}, "Sn 5p": {"electrons_per_atom": 3.1, "centre_eV": -1.75, "lower_mark_eV": -3.5, "upper_mark_eV": -0.5}}, "states_at_the_fermi_level_per_eV_per_atom": 0.54, "mean_states_per_eV_per_atom_in_ranges_from_the_fermi_level": {"−1.5 to 0 eV": 1.16, "−0.3 to 0 eV": 0.99, "0 to 0.3 eV": 0.38, "0 to 1.5 eV": 0.71}, "shares_at_the_fermi_level_percent": {"Hf 5d": 43, "La 5d": 33, "Sn 5p": 13, "La 4f": 3, "the rest": 8}, "states_at_the_fermi_level_per_eV_per_atom_of_its_element": {"La 5d": 0.72, "La 4f": 0.056, "Hf 5d": 0.47, "Sn 5s": 0.009, "Sn 5p": 0.29}}, "structure": {"cell": {"a": 4.476, "b": 21.922, "c": 4.475}, "sites": [["La", "4c", 0, 0.1919, 0.25], ["Hf", "4c", 0, 0.5481, 0.25], ["Hf", "4c", 0, 0.9529, 0.25], ["Sn", "4c", 0, 0.352, 0.25]], "relaxed_in": "r²SCAN", "starting_structure": "a guess, made by putting other elements into another crystal's structure, and relaxing or resizing it with learned potentials"}, "ground_state": {"method": "r²SCAN", "program": "our DFT code", "energy_above_hull_meV_per_atom": 0, "magnetic_order": "antiferromagnetic", "kind_of_order_is_decided_in_this_method": false}, "notes_on_the_results": {"notes": ["Within 1.5 eV of the Fermi level the density of states, per eV and atom and averaged over about 0.1 eV, is highest (1.76) at −1.00 eV. It stays above half of that from −1.43 to −0.08 eV. Within 1.5 eV of the Fermi level it is lowest (0.35) at +0.20 eV.", "The remaining notes are on the crystal's structure and ground state.", "The magnetic order is undecided, since the lowest states are too close to rank with confidence."]}, "run_times": {"this_property": ["Our DFT code, r²SCAN single point with density of states (16 atoms, 192 k-points, 675-point k-mesh for the density of states, spin-polarised): 2.6 min on 16 vCPUs (AMD EPYC)."]}}